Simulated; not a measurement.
{"reaction": "HfCp2Cl2 + Si(OH)3(Si(OH)3) → Hf(Si(OH)3)CpCl2 + Si(OH)3(cyclo[CHCHCHCHCH])", "site": "Si(OH)3(Si(OH)3) stands for an oxygen vacancy, which is an Si–Si bond. The surface is silica.", "what": "Exchange. It breaks Hf–C and Si–Si, and makes Hf–Si and Si–C.", "abbreviations": {"Cp": "cyclopentadienyl, C5H5"}, "about": "In area-selective deposition, unwanted growth often starts at a few sites or flaws of the surface that should stay bare. This is one first reaction at such a site, of a precursor, a fragment of one, an inhibitor, a co-reactant or a by-product. The second reactant is a small molecule that stands for one site of a surface, and its other groups only cap the bonds that would go on into the solid. It's free in the gas, so it lacks the solid's stiffness, crowding and neighbouring sites, and a cap that bends round and binds can set a value or a trend. Each molecule is taken as a monomer, though some dimerise, as many of Al's do. The entropies and rates are those of two free molecules, so they don't give a chance of sticking to a surface. The reaction was listed by rule, so the same pair may react faster in another way, and its molecules may never have been made. A complex may be held by a cap, and needn't be the lowest. Formulas show which atoms were joined at the start, and no multiple bonds.", "method": {"program": "PySCF 2.15.1, in Gaussian basis sets with density fitting. Elements beyond Kr have scalar-relativistic core potentials, and lighter ones no relativity.", "search": "The learned potential OrbMol-v2 searched each molecule's shapes, conformers and spins. It sought the path from random guesses with the bonds half made, and by drawing the free molecules together, and followed each saddle down on both sides. Isomers of one complex are taken to interconvert freely.", "structures": "The lowest few forms of each molecule and the lowest path's saddles were relaxed in ωB97X-D3(BJ), in def2-TZVP with def2-SVP on C and H. So were that path's intermediates, and the reactants' complex and the deepest one where the potential binds them by over 34 kJ/mol, in one whole spin. That functional also gave the harmonic vibrations (by finite differences), the dipoles, the Mayer bond orders and the Hirshfeld charges, whose free atoms are spherical, spin-restricted Hartree–Fock ones.", "energies": "Single points on those structures in def2-TZVPD, with no counterpoise correction. ωB97M-V is the main method, and each molecule has the spin that is lowest in it. Open shells are unrestricted, and so is a singlet saddle, pair's complex or molecule with a partly filled d shell, where ωB97X-D3(BJ) finds that lower. Those states were tested for stability only in that functional, from which the others start. The d⁰ molecules of Cr, Ru and Os were tested too, unless a doubt says otherwise, but are taken as open shells only where all four functionals prefer that by 8 kJ/mol or more, since exact exchange favours it. Other singlet molecules are restricted and untested. r²SCAN has no exact exchange, and usually puts barriers too low. Spin–orbit coupling is left out, but for the levels of free O, OH and halogen atoms, which are from separate first-order PBE0 runs in our DFT code.", "thermal_terms": "Ideal gases at 1 bar, of rigid rotors with unscaled harmonic vibrations, each in one conformer. The entropy of modes under about 100 cm⁻¹ is damped by Grimme's formula. All the methods share these terms.", "rates": "Transition-state theory from the free reactants over each saddle, with Eckart's tunnelling. That is in series with their meeting, as hard spheres 5 Å across, and with the products' parting, by detailed balance with such a meeting (or for a single product, with its falling apart at kT/h). They're forward rates, in the limit of high pressure, with any complex in a steady state. An error of 10 kJ/mol changes one eightfold at 300 °C. The shared entropies' error can be tenfold too, and isn't in the spread."}, "known_errors": ["Against measurements on small molecules, ωB97M-V missed three of our five marks. Its reaction enthalpies are off by 7 kJ/mol on average (8%) in 27 cases with no transition metal, which passed, and by 20 (24%) in 14 with one, which missed. Its 16 rates of abstraction are off threefold on average, which passed. Its 12 other rates are off twentyfold, and their changes between like cases by 106%, which missed. The worst are its only two of transition metals: Ti(NMe2)4 with NH3 is ten million times too slow, for no known reason, and Fe(CO)4 with H2, which changes spin, 20,000 times too fast. Its 20 activation energies are off by 7 kJ/mol (42%), which missed. In that order CCSD(T), which lacks that Ti case, is off by 6%, 16%, elevenfold, eightfold and 21%. Four more cases have no calculated rate. Nearly all the rates are of silanes and germanes, and none is of Mo, W, Ru, Rh or Ir, nor of an exchange between centres, a silylation, an addition to an oxo or a transfer of O.", "In 47 random cases with a rate, most of them small, a separate search from other random starts gave one over ten times higher in 1 (2%), by 300,000 times, and over ten times lower in 2.", "DFT refines only the potential's lowest saddle for a stage, unless that fails. ", "No site's model was checked against a measurement on a surface. So a small difference between two sites may be chance."], "molecules": {"HfCp2Cl2": {"spin": "singlet", "reacting_bonds": ["Hf–C 2.48 Å, order 0.39; summed over that group's 5 donor atoms, 1.80"], "charges_e": ["Hf +0.51"], "dipole_D": 4.73, "symmetry_number": 2}, "Si(OH)3(Si(OH)3)": {"spin": "singlet", "reacting_bonds": ["Si–Si 2.32 Å, order 0.88"], "charges_e": ["Si +0.42"], "dipole_D": 0.12, "symmetry_number": 2}, "Hf(Si(OH)3)CpCl2": {"spin": "singlet", "reacting_bonds": ["Hf–Si 2.68 Å, order 0.94"], "charges_e": ["Hf +0.49"], "dipole_D": 2.42, "symmetry_number": 1}, "Si(OH)3(cyclo[CHCHCHCHCH])": {"spin": "singlet", "reacting_bonds": ["Si–C 1.88 Å, order 0.95"], "charges_e": ["Si +0.52"], "dipole_D": 0.96, "symmetry_number": 1}}, "of_which_zero_point_kJ_mol": -6.2, "reaction_entropy_at_298_K_J_mol_K": 32.2, "paths": [{"whole_spin": "singlet", "tries": 684, "path": "The lowest found. A lower one may exist.", "stages": [{"no_saddle_in_DFT": "The potential has one between the reactants' complex and an intermediate that of the reacting bonds has only the old Si–Si and the new Si–C. DFT converged one from it, but its descents didn't reach those minima.", "electronic_energy_of_the_potentials_saddle_over_the_free_reactants_kJ_mol": {"ωB97M-V": 118.8, "PW6B95-D3(BJ)": 116.5, "PBE0-D3(BJ)": 118.6, "r²SCAN-D4": 110.9, "range": "7.9 kJ/mol, 7% of their mean size", "signs": "agree"}}, {"imaginary_mode_cm-1": "77i", "enthalpy_over_the_free_reactants_at_298_K_kJ_mol": {"signs": "agree"}, "of_which_zero_point_kJ_mol": 7.6, "entropy_at_298_K_J_mol_K": -233.6, "parting": ["Hf–C 3.59 Å, order 0.04", "Si–Si 2.59 Å, order 0.70"], "forming": ["Hf–Si 3.01 Å, order 0.25", "Si–C 1.92 Å, order 0.87"], "other_bonds_between_the_two": ["Hf–O 2.24 Å, order 0.49", "Hf–Si 3.23 Å, order 0.17", "Hf–O 2.22 Å, order 0.44"], "charge_on_the_first_reactants_atoms_e": 0.03, "structure_Å": "Hf 0.00 0.00 0.00; C -3.02 2.40 -2.09; H -2.17 3.07 -1.92; C -4.17 2.67 -2.74; H -4.43 3.62 -3.23; C -5.04 1.49 -2.70; H -6.04 1.43 -3.15; C -4.42 0.51 -2.01; H -4.80 -0.49 -1.80; C -3.04 0.98 -1.62; H -2.84 0.86 -0.55; C -1.28 1.38 1.61; H -1.79 2.26 1.22; C 0.05 1.34 2.10; H 0.74 2.18 2.12; C 0.33 0.01 2.49; H 1.28 -0.35 2.88; C -0.81 -0.78 2.24; H -0.91 -1.85 2.40; C -1.82 0.07 1.69; H -2.82 -0.25 1.41; Cl 2.29 -0.60 0.03; Cl 0.39 2.22 -0.92; O -3.00 -2.45 0.30; H -3.22 -3.38 0.45; Si -1.89 -2.16 -0.89; O -1.76 -3.53 -1.81; H -2.04 -3.34 -2.72; O -0.33 -2.22 -0.10; H 0.34 -2.73 -0.57; Si -1.90 -0.22 -2.61; O -0.21 -0.29 -2.19; H 0.30 0.34 -2.72; O -2.53 -1.52 -3.46; H -2.66 -1.26 -4.38; O -1.59 0.72 -3.98; H -1.99 1.59 -3.97"}], "lowest_complexes_found": [{"what": "the reactants' complex", "enthalpy_over_the_free_reactants_at_298_K_kJ_mol": {"ωB97M-V": -46.5, "PW6B95-D3(BJ)": -47.4, "PBE0-D3(BJ)": -40.4, "r²SCAN-D4": -37.9, "range": "9.5 kJ/mol, 22% of their mean size", "signs": "agree"}, "entropy_at_298_K_J_mol_K": -205.4, "parting": ["Hf–C 2.47 Å, order 0.42; summed over that group's 5 donor atoms, 1.92", "Si–Si 2.32 Å, order 0.89"], "forming": ["Hf–Si 3.72 Å, order 0.00", "Si–C 4.16 Å, order 0.00"], "other_bonds_between_the_two": ["Hf–O 2.26 Å, order 0.42"], "charge_on_the_first_reactants_atoms_e": 0.0}, {"what": "an intermediate that of the reacting bonds has only the old Si–Si and the new Si–C", "enthalpy_over_the_free_reactants_at_298_K_kJ_mol": {"ωB97M-V": 19.3, "PW6B95-D3(BJ)": 22.9, "PBE0-D3(BJ)": 23.3, "r²SCAN-D4": 15.3, "range": "8.0 kJ/mol, 40% of their mean size", "signs": "agree"}, "entropy_at_298_K_J_mol_K": -222.9, "parting": ["Hf–C 4.72 Å, order 0.00", "Si–Si 2.31 Å, order 0.92"], "forming": ["Hf–Si 3.50 Å, order 0.00", "Si–C 2.01 Å, order 0.80"], "other_bonds_between_the_two": ["Hf–O 2.36 Å, order 0.36", "Hf–O 2.19 Å, order 0.52", "Hf–O 2.19 Å, order 0.49"], "charge_on_the_first_reactants_atoms_e": -0.13}]}], "rates": {"°C": [100, 200, 300, 400], "log10_rate_constant_cm3_per_molecule_and_s": {"ωB97M-V": [-38.4, -34.1, -31.3, -29.3], "PW6B95-D3(BJ)": [-38.8, -34.5, -31.6, -29.6], "PBE0-D3(BJ)": [-38.8, -34.4, -31.6, -29.6], "r²SCAN-D4": [-38.8, -34.4, -31.6, -29.6], "range": [0.4, 0.4, 0.3, 0.3]}, "ωB97M-V_log10_chance_per_collision": [-28.7, -24.5, -21.7, -19.8], "ωB97M-V_limited_at_300_°C_by": "a saddle", "ωB97M-V_tunnelling_factor_at_the_highest_saddle": [1.0, 1.0, 1.0, 1.0]}, "doubts": ["Some of these results are doubtful; see the notes after them."], "notes_on_the_results": {"doubts": ["The highest saddle is also held by another of the model's groups (Hf–O 2.24 Å, order 0.49; Hf–O 2.22 Å, order 0.44). Unless that is a neighbouring group of the site itself, a surface may not offer it, so the saddle may lie too low.", "A stage of the singlet path has no saddle in DFT, and its rate takes that stage to be no bottleneck."]}, "run_times": ["search over shapes, conformers and spins, with the learned potential OrbMol-v2, 4 runs (14 to 23 atoms): 56 to 182 s each on 4 vCPUs (AMD EPYC).", "ωB97X-D3(BJ) relaxations and vibrations, and single points in four functionals, in PySCF, 3 runs (20 to 23 atoms): 1,335 to 2,091 s each on 16 vCPUs (AMD EPYC).", "ωB97X-D3(BJ) relaxations and vibrations, and single points in four functionals, in PySCF, 2 runs (14 to 17 atoms): 511 to 786 s each on 8 vCPUs (AMD EPYC).", "search for a reaction's path, with the learned potential OrbMol-v2, 2 runs (37 atoms): 3,832 to 11,510 s each on 16 vCPUs (AMD EPYC, Intel Xeon).", "a saddle search in PySCF, with no result as it passed its time limit: 60,004 s on 32 vCPUs (AMD EPYC).", "ωB97X-D3(BJ) saddle search and vibrations, and single points in four functionals, in PySCF (37 atoms): 56,195 s on 60 vCPUs (AMD EPYC).", "ωB97X-D3(BJ) saddle search and vibrations, and single points in four functionals, in PySCF (37 atoms): 10,419 s on 32 vCPUs (AMD EPYC).", "ωB97X-D3(BJ) relaxation of a complex, its vibrations, and single points in four functionals, in PySCF, 2 runs (37 atoms): 12,768 to 14,694 s each on 32 vCPUs (AMD EPYC, Intel Xeon)."]}